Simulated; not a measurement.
{"formula": "Sc3IrPd2", "space_group": "P4/mmm", "property": "plasma frequency and Fermi velocity", "method": {"name": "r²SCAN", "program": "The DFT code and BoltzTraP2 26.3.1", "known_error": "In our tests on 28 metals, its plasma frequencies missed the measured ones by 13% in the median and were mostly too high, most of all in the magnets Fe and FeSn, at 1.7 and 2.6 times the measured."}, "notes": ["BoltzTraP2 interpolated the bands from 198 irreducible k-points. The sums over the Fermi surface are at 300 K, without spin–orbit coupling. The plasma frequency is Drude's, unscreened. All electrons are taken to have one mean free path λ, which isn't calculated. Correlations that make electrons heavier are left out."], "structure": {"cell": {"a": 3.209, "c": 10.141}, "sites": [["Sc", "1a", 0, 0, 0], ["Sc", "2g", 0, 0, 0.3389], ["Ir", "1d", 0.5, 0.5, 0.5], ["Pd", "2h", 0.5, 0.5, 0.1678]], "relaxed_in": "r²SCAN", "starting_structure": "a guess, made by putting other elements into another crystal's structure, and relaxing or resizing it with learned potentials"}, "values": {"plasma_frequency_eV": 5.42, "rms_fermi_velocity_1e5_m_per_s": 6.1, "resistivity_times_mean_free_path_1e-16_ohm_m2": 11.0, "lowest_plasma_frequency_eV": 4.89, "highest_plasma_frequency_eV": 6.34, "resistivity_times_mean_free_path_along_best_axis_1e-16_ohm_m2": 8.74, "resistivity_times_mean_free_path_along_worst_axis_1e-16_ohm_m2": 12.7}, "ground_state": {"method": "r²SCAN", "program": "dft", "energy_above_hull_meV_per_atom": 13, "magnetic_order": "none"}, "notes_on_the_results": {"notes": ["The plasma frequency is 4.89 eV in the ab plane and 6.34 along c, with a root mean square of 5.42. On their own k-mesh, these sums have 0.52 states per eV and atom at the Fermi level.", "The resistivity times λ is 12.7 × 10⁻¹⁶ Ω m² in the ab plane and 8.74 along c, with a harmonic mean of 11.0."]}, "run_times": {"this_property": ["r²SCAN single point with band energies, 3 runs (6 atoms, 432 k-points): from 14 s (bands at 84 k-points) to 20 s (bands at 198 k-points) on 4 vCPUs, summing to 51 s.", "BoltzTraP2, band interpolation and Boltzmann transport, 2 runs (6 atoms, 7 bands): 8 s (84 irreducible k-points) and 9 s (198 irreducible k-points) on 4 vCPUs (AMD EPYC).", "Together these used 4.5 vCPU-minutes."]}}